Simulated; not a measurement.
{"series": "Ordered monolayers: R = butyl; bare TiN(100); 4.48 molecules per nm²", "what_changes": "the head", "about": "These values are gathered from the members' own records, and the series may have further members that aren't given here. A pair of members is compared in the methods that have both. The methods disagree on it if two put it in opposite orders, each by more than any stated margin, and it's otherwise too close to tell if one is within that margin. Signs are counted likewise. A percentage is null where the mean size is within the margin. Agreement between methods doesn't show that they're right.", "quantities": [{"quantity": "the energy of the equation, per molecule, in eV", "methods_and_checks": ["Plane-wave PAW DFT in VASP 6.6.1, at 0 K with no vibrations. rev-vdW-DF2 relaxed the structures, and r²SCAN+rVV10, optB88-vdW and BEEF-vdW are single points on those. These calculations missed our marks against measured monolayers, as their changes of work function are off by 69 to 87%, mostly too negative, and their energies are unchecked. A second, harder search of 55 random layers found a packing over 0.1 eV lower for 3 of them, by up to 0.3 eV (16%). It moved their changes of work function, which depend strongly on the packing, by about 0.14 eV (12%) on average, and by up to 1.6 eV."], "members": [{"member": "R–COOH → RCOO* + ½ H₂", "rev-vdW-DF2": -2.56, "r²SCAN+rVV10": -2.82, "optB88-vdW": -2.87, "BEEF-vdW": -2.33}, {"member": "R–C≡CH → RCC* + ½ H₂", "rev-vdW-DF2": -0.57, "r²SCAN+rVV10": -0.75, "optB88-vdW": -0.82, "BEEF-vdW": -0.51}, {"member": "R–NH₂ → RNH₂*", "r²SCAN+rVV10": -1.19, "optB88-vdW": -1.25, "BEEF-vdW": -0.67}, {"member": "R–OH → RO* + ½ H₂", "rev-vdW-DF2": -1.54, "r²SCAN+rVV10": -1.75, "optB88-vdW": -1.82, "BEEF-vdW": -1.34}, {"member": "R–PO(OH)₂ → RPO₃* + H₂", "rev-vdW-DF2": -2.83, "r²SCAN+rVV10": -3.21, "optB88-vdW": -3.25, "BEEF-vdW": -2.42}, {"member": "R–PO(OH)₂ → RPO₃H* + ½ H₂", "rev-vdW-DF2": -3.3, "r²SCAN+rVV10": -3.65, "optB88-vdW": -3.64, "BEEF-vdW": -2.83}, {"member": "R–SH → RS* + ½ H₂", "rev-vdW-DF2": -1.42, "r²SCAN+rVV10": -1.57, "optB88-vdW": -1.63}, {"member": "R–SO₃H → RSO₃* + ½ H₂", "rev-vdW-DF2": -2.84, "r²SCAN+rVV10": -3.19, "optB88-vdW": -3.2, "BEEF-vdW": -2.45}]}, {"quantity": "the change of work function, in eV"}]}